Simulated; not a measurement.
{"reaction": "Ru(EtCp)(dmpd) + CH3 → Ru(cyclo[C(CHCH3)CHCHCHCH])(dmpd) + CH4", "what": "Abstraction in the gas: CH3 takes H from C.", "abbreviations": {"dmpd": "2,4-dimethylpentadienyl, C7H11", "EtCp": "ethylcyclopentadienyl, C7H9"}, "about": "One reaction of two uncharged molecules in the gas. The first is a precursor for atomic layer or chemical vapour deposition, a fragment of one or the product of its earlier exchanges, and the other a co-reactant, etchant, by-product or radical that it may meet. Such reactions run where doses overlap, and are only analogues of those on a surface. The reaction was listed by rule, so the same pair may react faster in another way, and its molecules may never have been made. Each is taken as a monomer, though some, such as BH3 and many of Al's, dimerise. Formulas show which atoms are joined, and no multiple bonds.", "method": {"program": "PySCF 2.15.1, in Gaussian basis sets with density fitting. Elements beyond Kr have scalar-relativistic core potentials, and lighter ones no relativity.", "search": "The learned potential OrbMol-v2 searched each molecule's shapes, conformers and spins. It sought the path from random guesses with the bonds half made, and by drawing the free molecules together, and followed each saddle down on both sides. Isomers of one complex are taken to interconvert freely.", "structures": "The lowest few forms of each molecule and the lowest path's saddles were relaxed in ωB97X-D3(BJ), in def2-TZVP with def2-SVP on C and H. So were that path's intermediates, and the reactants' complex and the deepest one where the potential binds them by over 34 kJ/mol, in one whole spin. That functional also gave the harmonic vibrations (by finite differences), the dipoles, the Mayer bond orders and the Hirshfeld charges, whose free atoms are spherical, spin-restricted Hartree–Fock ones.", "energies": "Single points on those structures in def2-TZVPD, with no counterpoise correction. ωB97M-V is the main method, and each molecule has the spin that is lowest in it. Open shells are unrestricted, and so is a singlet saddle, pair's complex or molecule with a partly filled d shell, where ωB97X-D3(BJ) finds that lower. Those states were tested for stability only in that functional, from which the others start. The d⁰ molecules of Cr, Ru and Os were tested too, unless a doubt says otherwise, but are taken as open shells only where all four functionals prefer that by 8 kJ/mol or more, since exact exchange favours it. Other singlet molecules are restricted and untested. r²SCAN has no exact exchange, and usually puts barriers too low. Spin–orbit coupling is left out, but for the levels of free O, OH and halogen atoms, which are from separate first-order PBE0 runs in our DFT code.", "thermal_terms": "Ideal gases at 1 bar, of rigid rotors with unscaled harmonic vibrations, each in one conformer. The entropy of modes under about 100 cm⁻¹ is damped by Grimme's formula. All the methods share these terms.", "rates": "Transition-state theory from the free reactants over each saddle, with Eckart's tunnelling. That is in series with their meeting, as hard spheres 5 Å across, and with the products' parting, by detailed balance with such a meeting (or for a single product, with its falling apart at kT/h). They're forward rates, in the limit of high pressure, with any complex in a steady state. An error of 10 kJ/mol changes one eightfold at 300 °C. The shared entropies' error can be tenfold too, and isn't in the spread."}, "known_errors": ["Against measurements on small molecules, ωB97M-V missed three of our five marks. Its reaction enthalpies are off by 7 kJ/mol on average (8%) in 27 cases with no transition metal, which passed, and by 20 (24%) in 14 with one, which missed. Its 16 rates of abstraction are off threefold on average, which passed. Its 12 other rates are off twentyfold, and their changes between like cases by 106%, which missed. The worst are its only two of transition metals: Ti(NMe2)4 with NH3 is ten million times too slow, for no known reason, and Fe(CO)4 with H2, which changes spin, 20,000 times too fast. Its 20 activation energies are off by 7 kJ/mol (42%), which missed. In that order CCSD(T), which lacks that Ti case, is off by 6%, 16%, elevenfold, eightfold and 21%. Four more cases have no calculated rate. Nearly all the rates are of silanes and germanes, and none is of Mo, W, Ru, Rh or Ir, nor of an exchange between centres, a silylation, an addition to an oxo or a transfer of O.", "In 47 random cases with a rate, most of them small, a separate search from other random starts gave one over ten times higher in 1 (2%), by 300,000 times, and over ten times lower in 2.", "DFT refines only the potential's lowest saddle for a stage, unless that fails. "], "molecules": {"Ru(EtCp)(dmpd)": {"spin": "singlet", "reacting_bonds": ["C–H 1.10 Å, order 0.94"], "charges_e": ["Ru +0.34", "C -0.07"], "dipole_D": 1.03, "symmetry_number": 1}, "CH3": {"spin": "doublet", "dipole_D": 0.0, "symmetry_number": 6}, "Ru(cyclo[C(CHCH3)CHCHCHCH])(dmpd)": {"spin": "doublet", "charges_e": ["Ru +0.34"], "dipole_D": 1.41, "symmetry_number": 1}, "CH4": {"spin": "singlet", "reacting_bonds": ["C–H 1.10 Å, order 1.00"], "dipole_D": 0.0, "symmetry_number": 12}}, "reaction_enthalpy_at_298_K_kJ_mol": {"ωB97M-V": -59.7, "PW6B95-D3(BJ)": -71.5, "PBE0-D3(BJ)": -66.3, "r²SCAN-D4": -69.1, "range": "11.8 kJ/mol, 18% of their mean size", "signs": "agree"}, "of_which_zero_point_kJ_mol": 1.4, "reaction_entropy_at_298_K_J_mol_K": 8.9, "ωB97M-V_reaction_free_energy_at_1_bar_kJ_mol": {"100 °C": -62.8, "200 °C": -63.3, "300 °C": -63.7, "400 °C": -64.0}, "paths": [{"whole_spin": "doublet", "tries": 224, "path": "The lowest found. A lower one may exist.", "stages": [{"saddle_between": "the reactants' complex and the products' complex, by descents on the potential, whose saddle is like this one", "imaginary_mode_cm-1": "1745i", "enthalpy_over_the_free_reactants_at_298_K_kJ_mol": {"ωB97M-V": 38.1, "PW6B95-D3(BJ)": 26.8, "PBE0-D3(BJ)": 23.4, "r²SCAN-D4": 21.9, "range": "16.2 kJ/mol, 59% of their mean size", "signs": "agree"}, "of_which_zero_point_kJ_mol": -3.2, "entropy_at_298_K_J_mol_K": -143.0, "parting": ["C–H 1.29 Å, order 0.53"], "forming": ["C–H 1.40 Å, order 0.51"], "charge_on_the_first_reactants_atoms_e": 0.02, "spin_on_them": 0.47, "structure_Å": "Ru 0.00 0.00 0.00; C -0.43 -1.63 -1.33; H -1.22 -2.29 -0.96; H -0.52 -1.42 -2.40; C 0.91 -1.73 -0.84; C 2.08 -1.69 -1.80; H 2.96 -1.20 -1.36; H 2.37 -2.71 -2.10; H 1.81 -1.14 -2.72; C 1.20 -1.70 0.56; H 2.26 -1.67 0.84; C 0.26 -1.39 1.60; C -1.13 -1.27 1.31; H -1.67 -2.06 0.79; H -1.73 -0.81 2.11; C 0.81 -1.02 2.96; H 0.84 -1.90 3.61; H 0.16 -0.27 3.44; H 1.83 -0.60 2.89; C -2.62 2.19 2.24; H -2.12 3.08 2.65; H -3.68 2.23 2.54; H -2.16 1.30 2.72; C -2.49 2.11 0.74; H -3.00 2.94 0.23; H -3.19 1.11 0.34; C -1.11 1.92 0.20; C 0.13 1.98 0.93; H 0.22 2.16 2.00; C 1.21 1.82 0.01; H 2.27 1.85 0.26; C 0.65 1.63 -1.29; H 1.21 1.49 -2.22; C -0.78 1.69 -1.17; H -1.50 1.59 -1.98; C -3.92 0.00 -0.11; H -4.80 0.41 -0.63; H -3.19 -0.50 -0.76; H -4.16 -0.56 0.80"}]}], "rates": {"°C": [100, 200, 300, 400], "log10_rate_constant_cm3_per_molecule_and_s": {"ωB97M-V": [-18.3, -17.4, -16.7, -16.2], "PW6B95-D3(BJ)": [-16.8, -16.2, -15.7, -15.3], "PBE0-D3(BJ)": [-16.4, -15.8, -15.4, -15.0], "r²SCAN-D4": [-16.2, -15.7, -15.3, -14.9], "range": [2.1, 1.7, 1.4, 1.3]}, "ωB97M-V_log10_chance_per_collision": [-9.1, -8.2, -7.6, -7.1], "ωB97M-V_limited_at_300_°C_by": "a saddle", "ωB97M-V_tunnelling_factor_at_the_highest_saddle": [9.2, 3.7, 2.4, 1.9]}, "run_times": ["search over shapes, conformers and spins, with the learned potential OrbMol-v2, 2 runs (34 to 35 atoms): 311 to 429 s each on 16 vCPUs (AMD EPYC).", "ωB97X-D3(BJ) relaxations and vibrations, and single points in four functionals, in PySCF, 2 runs (34 to 35 atoms): 7,988 to 9,265 s each on 16 vCPUs (AMD EPYC).", "search over shapes, conformers and spins, with the learned potential OrbMol-v2, 2 runs (4 to 5 atoms): 9 to 13 s each on 4 vCPUs (AMD EPYC, Intel Xeon).", "ωB97X-D3(BJ) relaxations and vibrations, and single points in four functionals, in PySCF, 2 runs (4 to 5 atoms): 15 to 17 s each on 4 vCPUs (AMD EPYC).", "search for a reaction's path, with the learned potential OrbMol-v2, 2 runs (39 atoms): 2,113 to 2,400 s each on 16 vCPUs (AMD EPYC).", "ωB97X-D3(BJ) saddle search and vibrations, and single points in four functionals, in PySCF (39 atoms): 14,259 s on 16 vCPUs (AMD EPYC).", "ωB97X-D3(BJ) relaxation of a complex, its vibrations, and single points in four functionals, in PySCF (39 atoms): 13,957 s on 16 vCPUs (AMD EPYC)."]}